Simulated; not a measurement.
{"series": "The ideal strength of wurtzite GaN in tension along [0 0 0 1], by its share of Sc on Ga sites", "what_changes": "the guest's share, in an ordered cell", "about": "These values are gathered from the members' own records, and the series may have further members that aren't given here. A pair of members is compared in the methods that have both. The methods disagree on it if two put it in opposite orders, each by more than any stated margin, and it's otherwise too close to tell if one is within that margin. Signs are counted likewise. A percentage is null where the mean size is within the margin. Agreement between methods doesn't show that they're right.", "quantities": [{"quantity": "the peak stress, in GPa", "methods_and_checks": ["The ideal strength is the first peak of the true stress against the engineering strain, along a path that keeps the cell's periodicity and the symmetry that the load leaves. It is an upper bound for a crystal with no defects, and real ones usually fail far below it. But where a guest's first peak comes at under 65% of the strain of the pure host's, its path is followed on, and a clearly higher peak is given in its place, unless the cell keeps a strain of over 5% along the load, or a change in energy of over 0.2 eV, once it's unloaded from there. Each functional followed its own path in VASP 6.6.1 (a patched build), but any value of HSE06's is an estimate from a single point. Earlier instabilities were tested only in the pure host. Values of this sort haven't been checked against measurements."], "members": [{"member": "1 of 8 Ga sites", "r2SCAN": 30.1, "PBEsol": 29.6, "RPBE": 23.1, "HSE06": 30.5}, {"member": "1 of 6 Ga sites", "r2SCAN": 29.8, "PBEsol": 29.3, "RPBE": 22.9, "HSE06": 30.4}, {"member": "1 of 4 Ga sites", "note": "With no load, the cell is 0.16 eV lower if the guests' whole plane slides onto other sites, past a barrier. That is no longer wurtzite, and wasn't followed.", "r2SCAN": 30.5, "PBEsol": 29.7, "RPBE": 23.6, "HSE06": 30.9}, {"member": "1 of 2 Ga sites", "r2SCAN": 27.7, "PBEsol": 27.0, "RPBE": 21.7, "HSE06": 27.9}], "agreement": {"margin": 0.2, "all methods": {"on_each_member's_sign": {"agree": 4, "disagree": 0}, "on_each_pair's_order": {"agree": 4, "disagree": 0, "too_close_to_tell": 2}}, "PBEsol against r2SCAN": {"on_each_member's_sign": {"agree": 4, "disagree": 0}, "on_each_pair's_order": {"agree": 5, "disagree": 0, "too_close_to_tell": 1}, "mean_difference": -0.625, "mean_absolute_difference_as_percent_of_the_mean_size": 2.1, "mean_absolute_difference_in_changes_between_members_as_percent_of_their_mean_size": 12.6}, "RPBE against r2SCAN": {"on_each_member's_sign": {"agree": 4, "disagree": 0}, "on_each_pair's_order": {"agree": 5, "disagree": 0, "too_close_to_tell": 1}, "mean_difference": -6.7, "mean_absolute_difference_as_percent_of_the_mean_size": 22.7, "mean_absolute_difference_in_changes_between_members_as_percent_of_their_mean_size": 34.5}, "HSE06 against r2SCAN": {"on_each_member's_sign": {"agree": 4, "disagree": 0}, "on_each_pair's_order": {"agree": 5, "disagree": 0, "too_close_to_tell": 1}, "mean_difference": 0.4, "mean_absolute_difference_as_percent_of_the_mean_size": 1.4, "mean_absolute_difference_in_changes_between_members_as_percent_of_their_mean_size": 13.8}}}, {"quantity": "the peak stress's change from the pure host's, in per cent", "methods_and_checks": ["The ideal strength is the first peak of the true stress against the engineering strain, along a path that keeps the cell's periodicity and the symmetry that the load leaves. It is an upper bound for a crystal with no defects, and real ones usually fail far below it. But where a guest's first peak comes at under 65% of the strain of the pure host's, its path is followed on, and a clearly higher peak is given in its place, unless the cell keeps a strain of over 5% along the load, or a change in energy of over 0.2 eV, once it's unloaded from there. Each functional followed its own path in VASP 6.6.1 (a patched build), but any value of HSE06's is an estimate from a single point. Earlier instabilities were tested only in the pure host. Values of this sort haven't been checked against measurements."], "members": [{"member": "1 of 8 Ga sites", "r2SCAN": -12.8, "PBEsol": -11.8, "RPBE": -11.6}, {"member": "1 of 6 Ga sites", "r2SCAN": -13.9, "PBEsol": -12.6, "RPBE": -12.2}, {"member": "1 of 4 Ga sites", "note": "With no load, the cell is 0.16 eV lower if the guests' whole plane slides onto other sites, past a barrier. That is no longer wurtzite, and wasn't followed.", "r2SCAN": -11.8, "PBEsol": -11.5, "RPBE": -9.8}, {"member": "1 of 2 Ga sites", "r2SCAN": -19.9, "PBEsol": -19.6, "RPBE": -16.9}], "agreement": {"margin": 2.0, "all methods": {"on_each_member's_sign": {"agree": 4, "disagree": 0}, "on_each_pair's_order": {"agree": 3, "disagree": 0, "too_close_to_tell": 3}}, "PBEsol against r2SCAN": {"on_each_member's_sign": {"agree": 4, "disagree": 0}, "on_each_pair's_order": {"agree": 3, "disagree": 0, "too_close_to_tell": 3}, "mean_difference": 0.725, "mean_absolute_difference_as_percent_of_the_mean_size": 5.0, "mean_absolute_difference_in_changes_between_members_as_percent_of_their_mean_size": 14.6}, "RPBE against r2SCAN": {"on_each_member's_sign": {"agree": 4, "disagree": 0}, "on_each_pair's_order": {"agree": 4, "disagree": 0, "too_close_to_tell": 2}, "mean_difference": 1.98, "mean_absolute_difference_as_percent_of_the_mean_size": 13.5, "mean_absolute_difference_in_changes_between_members_as_percent_of_their_mean_size": 22.4}}}]}